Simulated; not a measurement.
{"formula": "Ti8Pt3Ag", "space_group": "P4/mmm", "property": "plasma frequency and Fermi velocity", "method": {"name": "r²SCAN", "program": "The DFT code and BoltzTraP2 26.3.1", "known_error": "In our tests on 28 metals, its plasma frequencies missed the measured ones by 13% in the median and were mostly too high, most of all in the magnets Fe and FeSn, at 1.7 and 2.6 times the measured."}, "notes": ["BoltzTraP2 interpolated the bands from 288 irreducible k-points. The sums over the Fermi surface are at 300 K, without spin–orbit coupling. The plasma frequency is Drude's, unscreened. All electrons are taken to have one mean free path λ, which isn't calculated. Correlations that make electrons heavier are left out."], "structure": {"cell": {"a": 3.121, "c": 19.984}, "sites": [["Ti", "2g", 0, 0, 0.1631], ["Ti", "2g", 0, 0, 0.3226], ["Ti", "2h", 0.5, 0.5, 0.0797], ["Ti", "2h", 0.5, 0.5, 0.4082], ["Pt", "1a", 0, 0, 0], ["Pt", "2h", 0.5, 0.5, 0.2429], ["Ag", "1b", 0, 0, 0.5]], "relaxed_in": "r²SCAN", "starting_structure": "a guess, made by putting other elements into a structure that a learned potential had relaxed, and scaling its cell"}, "values": {"plasma_frequency_eV": 4.12, "rms_fermi_velocity_1e5_m_per_s": 4.46, "resistivity_times_mean_free_path_1e-16_ohm_m2": 13.5, "lowest_plasma_frequency_eV": 2.2, "highest_plasma_frequency_eV": 4.8, "resistivity_times_mean_free_path_along_best_axis_1e-16_ohm_m2": 10.0, "resistivity_times_mean_free_path_along_worst_axis_1e-16_ohm_m2": 42.8}, "ground_state": {"method": "r²SCAN", "program": "dft", "energy_above_hull_meV_per_atom": 101, "magnetic_order": "none"}, "notes_on_the_results": {"notes": ["The plasma frequency is 4.80 eV in the ab plane and 2.20 along c, with a root mean square of 4.12. On their own k-mesh, these sums have 0.53 states per eV and atom at the Fermi level.", "The resistivity times λ is 10.0 × 10⁻¹⁶ Ω m² in the ab plane and 42.8 along c, with a harmonic mean of 13.5."]}, "run_times": {"this_property": ["r²SCAN single point with band energies (12 atoms, 242 k-points, bands at 63 k-points): 36 s on 4 vCPUs (Intel Xeon).", "r²SCAN single point with band energies, 4 runs (12 atoms, 242 k-points): from 20 s (bands at 135 k-points) to 29 s (bands at 320 k-points) on 16 vCPUs (Intel Xeon), summing to 1.8 min.", "BoltzTraP2, band interpolation and Boltzmann transport, 3 runs (12 atoms, 10 bands): from 4 s (63 irreducible k-points) to 5 s (135 irreducible k-points) on 4 vCPUs (AMD EPYC), summing to 13 s.", "Together these used 32 vCPU-minutes."]}}